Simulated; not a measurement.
{"property": "how strain changes a point defect's energies", "host": "wurtzite GaN", "formula": "GaN", "defect": "Si on a site of Ga", "symbol": "Si_Ga", "method": "Plane-wave PAW DFT, in a supercell of 156 sites with one k-point away from Γ, Gaussian smearing of 0.01 eV and no symmetry, at 0 K and without vibrations, dispersion or spin–orbit coupling. Each charge starts from its own lowest site, structure and spin, which a search of many sites, rebonded shapes and random moves had found in r²SCAN and HSE06, without strain and with an older build. HSE06 relaxed the atoms to 0.005 eV/Å without strain, and to 0.01 at each strain of the series. DD-r²SCAN and r²SCAN each moved the atoms again, without strain. Each method has its own lattice and elastic constants, and its cutoff's middle is 510 eV in HSE06, 570 eV in DD-r²SCAN and 570 eV in r²SCAN. DD-r²SCAN is a dielectric-dependent global hybrid on r²SCAN, whose 18.4% of exact exchange is the inverse of r²SCAN's optical permittivity. G₀W₀ gives only the slope of the host's gap, on r²SCAN's orbitals and lattice and among 6×6×2 k-points, and warned that its gap or screening isn't converged. Each relaxed cell was searched for lower electronic states. A strained one starts from the unstrained structure and magnetic order, so another form may come lower under strain. Dipoles come from the stress less the perfect supercell's, averaged over the defect's own symmetry. Charged formation energies have Kumagai and Oba's correction, with r²SCAN's static permittivity and its slope in the strain. Their dipoles take the band edge's own slope, in place of the program's estimated offset.", "known_error": "Against measurements, and as a share of their mean size, HSE06 missed the volumes of 12 dopants in Si, Ge, GaAs and diamond by 20% on average, the pressure shifts of 16 levels in Si, Ge, GaAs and InP by 19%, and the traceless dipoles of 6 defects in Si and diamond by 26%, with every clear sign right. Most of those levels' shifts are largely the band's own. No other host was checked, and so no oxide or nitride.", "definitions": "Strain and stress are positive in tension. The conventional cell's a lies along x and its b in the plane of x and y, and tensors are listed as xx, yy, zz, yz, xz and xy. The elastic dipole is minus the formation energy's slope in the strain, with the atoms' chemical potentials fixed. The relaxation volume is that energy's slope in the pressure, where 1 Å³ is 6.24 meV/GPa. It's the crystal's change of volume at a fixed number of sites. An atom's listed neighbours are only its nearest, and may leave out bonds that are over about a tenth longer. A charged defect's values depend on where its electrons go, and have the Fermi level tied to the valence band's top unless they name the conduction band. Where a strain splits either edge, dipoles and slopes take its mean, while the series takes the highest valence state and the lowest conduction one. Under biaxial strain the crystal is a film on the named plane with a free face, and under uniaxial stress a bar along the named direction with free sides, both by linear elasticity. The values hold only for the printed form and its copies under the host's symmetry. Any form on an unlike site or along an unlike bond (basal instead of along c, or the reverse) wasn't strained, though it can lie close in energy and have slopes of the other sign.", "notes": [], "host_crystal": {"space_group": "P6_3mc", "a_b_c_Å": {"HSE06": [3.185, 3.185, 5.178], "DD-r²SCAN": [3.171, 3.171, 5.157], "r²SCAN": [3.184, 3.184, 5.184]}, "volume_per_atom_Å3": {"HSE06": 11.37, "DD-r²SCAN": 11.23, "r²SCAN": 11.38}, "bulk_modulus_GPa": {"HSE06": 199, "DD-r²SCAN": 209, "r²SCAN": 196}, "elastic_constants_in_HSE06_GPa": {"C11": 368, "C12": 134, "C13": 96, "C33": 402, "C44": 101, "C66": 117}, "band_gap_eV": {"HSE06": 3.22, "DD-r²SCAN": 3.81, "r²SCAN": 2.37}, "gap_under_pressure_meV_per_GPa": {"HSE06": 38.6, "DD-r²SCAN": 37.6, "r²SCAN": 35.7, "G₀W₀": 46.2}, "dipole_to_add_per_unit_charge_for_the_conduction_band_in_HSE06_eV": [5.9, 5.9, 11.2, 0.0, 0.0, 0.0]}, "states": [{"charge": 1, "net_spin_μB": 0, "structure_in_HSE06": {"point_group_within_0.1_Å": "3m", "in_words": "One Si has 4 N at 1.78 to 1.79 Å, and lies on a site of Ga, which in the perfect crystal has 4 neighbours at a mean 1.95 Å.", "nearest_atoms_Å": ["Si 0.00 0.00 0.00", "N -1.46 0.84 -0.58", "N 1.46 0.84 -0.58", "N 0.00 -1.68 -0.58", "N 0.00 0.00 1.79"]}, "Bader_charges_and_volumes_in_HSE06": "Si +3.12 e and 3.5 Å³; the perfect host's Ga +1.69 e and 9.1 Å³; the perfect host's N -1.69 e and 13.7 Å³", "elastic_dipole_eV": {"HSE06": [-5.5, -5.5, -8.2, 0.0, 0.0, 0.0], "DD-r²SCAN": [-5.5, -5.5, -8.3, 0.0, 0.0, 0.0], "r²SCAN": [-4.9, -4.9, -7.9, 0.0, 0.0, 0.0]}, "relaxation_volume_Å3": {"HSE06": -5.2, "DD-r²SCAN": -5.0, "r²SCAN": -4.8}, "relaxation_volume_with_the_Fermi_level_at_the_conduction_band_Å3": {"HSE06": 1.0, "DD-r²SCAN": 1.1, "r²SCAN": 0.9}, "slopes_of_the_formation_energy": {"meV_per_%_of_biaxial_strain": {"(0 0 1)": {"HSE06": 71, "DD-r²SCAN": 70, "r²SCAN": 61}}, "meV_per_%_of_strain_under_uniaxial_stress": {"[1 0 0]": {"HSE06": 24, "DD-r²SCAN": 23, "r²SCAN": 21}}}}], "agreement_of_the_methods": "Each of the defect's volumes and slopes has 3 methods. Of the 4 that aren't close to zero, they agree on every sign, and their range is a median 15% of the largest size.", "series_in_HSE06": {"hydrostatic_pressure": {"volume_change_%": [-1.5, 0.0, 1.5], "pressure_GPa": [3.09, 0.0, -2.88], "band_gap_eV": [3.341, 3.225, 3.11], "charge_+1": {"change_in_formation_energy_meV": [-98, 0, 95], "the_same_at_the_conduction_band_meV": [18, 0, -20], "mean_distance_from_Si_to_its_4_nearest_N_Å": [1.774, 1.781, 1.789]}}, "biaxial_strain_on_(0 0 1)": {"strain_%": [-2.0, -1.0, 0.0, 1.0, 2.0], "stress_GPa": [-9.77, -4.71, 0.0, 4.37, 8.4], "volume_change_per_unit_strain": 1.52, "band_gap_eV": [3.321, 3.282, 3.225, 3.094, 2.944], "rise_of_the_valence_top_beyond_its_mean_slope_meV": [15, 4, 0, 62, 137], "charge_+1": {"change_in_formation_energy_meV": [-135, -69, 0, 130, 269], "the_same_at_the_conduction_band_meV": [-39, -12, 0, -1, -12], "mean_distance_from_Si_to_its_4_nearest_N_Å": [1.766, 1.774, 1.781, 1.789, 1.796]}}, "uniaxial_stress_along_[1 0 0]": {"strain_%": [-1.0, 0.0, 1.0], "stress_GPa": [-3.15, 0.0, 3.02], "volume_change_per_unit_strain": 0.52, "band_gap_eV": [3.206, 3.225, 3.166], "rise_of_the_valence_top_beyond_its_mean_slope_meV": [39, 0, 36], "charge_+1": {"change_in_formation_energy_meV": [15, 0, 59], "the_same_at_the_conduction_band_meV": [-4, 0, 0], "mean_distance_from_Si_to_its_4_nearest_N_Å": [1.779, 1.781, 1.784]}}}, "run_times": ["HSE06 relaxation and search for lower states of the perfect supercell, in the DFT code (156 atoms): 30 s on one H200.", "HSE06 relaxation and search for lower states, in the DFT code (156 atoms): 31 s on one H200.", "HSE06 relaxations and searches for lower states under strain of the perfect supercell, in the DFT code, 3 runs (156 atoms): 46 to 88 s each on one H200.", "HSE06 relaxations and searches for lower states under strain, in the DFT code (156 atoms): 193 s on one H200.", "DD-r²SCAN relaxation and search for lower states of the perfect supercell, in the DFT code (156 atoms): 40 s on one H200.", "DD-r²SCAN relaxation and search for lower states, in the DFT code (156 atoms): 35 s on one H200.", "r²SCAN relaxation and search for lower states of the perfect supercell, in the DFT code (156 atoms): 181 s on 8 vCPUs (AMD EPYC).", "r²SCAN relaxation and search for lower states, in the DFT code (156 atoms): 127 s on 8 vCPUs (AMD EPYC)."]}